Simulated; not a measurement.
{"formula": "TaSeBr", "space_group": "C2/m", "property": "plasma frequency and Fermi velocity", "method": {"name": "r²SCAN+rVV10", "program": "The DFT code and BoltzTraP2 26.3.1", "known_error": "In our tests on 28 metals, its plasma frequencies missed the measured ones by 13% in the median and were mostly too high, most of all in the magnets Fe and FeSn, at 1.7 and 2.6 times the measured."}, "notes": ["BoltzTraP2 interpolated the bands from 1171 irreducible k-points. The sums over the Fermi surface are at 300 K, without spin–orbit coupling. The plasma frequency is Drude's, unscreened. All electrons are taken to have one mean free path λ, which isn't calculated. Correlations that make electrons heavier are left out."], "structure": {"cell": {"a": 14.409, "b": 3.397, "c": 6.243, "beta": 112.96}, "sites": [["Ta", "4i", 0.2452, 0, 0.3128], ["Se", "4i", 0.3928, 0, 0.7112], ["Br", "4i", 0.1418, 0, 0.8219]], "relaxed_in": "r²SCAN+rVV10", "starting_structure": "a guess, made by putting other elements into another crystal's structure, and relaxing or resizing it with learned potentials"}, "values": {"plasma_frequency_eV": 1.68, "rms_fermi_velocity_1e5_m_per_s": 2.89, "resistivity_times_mean_free_path_1e-16_ohm_m2": 54.3, "lowest_plasma_frequency_eV": 0.96, "highest_plasma_frequency_eV": 2.42, "resistivity_times_mean_free_path_along_best_axis_1e-16_ohm_m2": 29.5, "resistivity_times_mean_free_path_along_worst_axis_1e-16_ohm_m2": 124}, "ground_state": {"method": "r²SCAN+rVV10", "program": "dft", "energy_above_hull_meV_per_atom": 18, "magnetic_order": "none"}, "notes_on_the_results": {"notes": ["The plasma frequency is 2.42 eV along b, 1.29 at 3° from [10−1] and 0.96 at 22° from the normal to the ab plane, with a root mean square of 1.68. On their own k-mesh, these sums have 0.30 states per eV and atom at the Fermi level.", "The resistivity times λ is 29.5 × 10⁻¹⁶ Ω m² along b, 75.5 at 8° from [10−1] and 124 at 27° from the normal to the ab plane, with a harmonic mean of 54.3."]}, "run_times": {"this_property": ["r²SCAN+rVV10 single point with band energies, 5 runs (6 atoms, 405 k-points): from 6 s (bands at 162 k-points) to 21 s (bands at 320 k-points) on 16 vCPUs (Intel Xeon), summing to 62 s.", "BoltzTraP2, band interpolation and Boltzmann transport, 3 runs (6 atoms, 3 bands): from 3 s (162 irreducible k-points) to 7 s (1,171 irreducible k-points) on 4 vCPUs (AMD EPYC), summing to 13 s.", "Together these used 17 vCPU-minutes."]}}